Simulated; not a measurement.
{"series": "Competing phases: perovskite CaMO₃, stress-free", "what_changes": "M", "about": "These values are gathered from the members' own records, and the series may have further members that aren't given here. A pair of members is compared in the methods that have both. The methods disagree on it if two put it in opposite orders, each by more than any stated margin, and it's otherwise too close to tell if one is within that margin. Signs are counted likewise. A percentage is null where the mean size is within the margin. Agreement between methods doesn't show that they're right.", "quantities": [{"quantity": "the ilmenite-type phase's energy over the perovskite one's, in meV per formula unit", "methods_and_checks": ["DFT in VASP at 0 K, in small ordered cells, from structures that the learned potential PET-MAD proposed. Each functional has its own relaxations, but for HSE06, which is on the r²SCAN+rVV10 structures. For such cells it has no check against measurements."], "members": [{"member": "Ge", "r²SCAN+rVV10": 154.0, "PBEsol": 27.2, "LDA": 123.9, "HSE06": -2.5}, {"member": "Hf", "r²SCAN+rVV10": 200.4, "PBEsol": 128.2, "LDA": 164.9, "HSE06": 96.7}, {"member": "Sn", "r²SCAN+rVV10": 112.9, "PBEsol": 2.0, "LDA": 63.8, "HSE06": -1.8}, {"member": "Ti", "r²SCAN+rVV10": 295.0, "PBEsol": 233.5, "LDA": 296.5, "HSE06": 175.0}, {"member": "Zr", "r²SCAN+rVV10": 125.0, "PBEsol": 65.4, "LDA": 100.9, "HSE06": 37.6}], "agreement": {"margin": 1.5, "all methods": {"on_each_member's_sign": {"agree": 3, "disagree": 2}, "on_each_pair's_order": {"agree": 8, "disagree": 1, "too_close_to_tell": 1}}, "PBEsol against r²SCAN+rVV10": {"on_each_member's_sign": {"agree": 5, "disagree": 0}, "on_each_pair's_order": {"agree": 9, "disagree": 1}, "mean_difference": -86.2, "mean_absolute_difference_as_percent_of_the_mean_size": 48.6, "mean_absolute_difference_in_changes_between_members_as_percent_of_their_mean_size": 41.8}, "LDA against r²SCAN+rVV10": {"on_each_member's_sign": {"agree": 5, "disagree": 0}, "on_each_pair's_order": {"agree": 10, "disagree": 0}, "mean_difference": -27.5, "mean_absolute_difference_as_percent_of_the_mean_size": 15.8, "mean_absolute_difference_in_changes_between_members_as_percent_of_their_mean_size": 25.6}, "HSE06 against r²SCAN+rVV10": {"on_each_member's_sign": {"agree": 3, "disagree": 2}, "on_each_pair's_order": {"agree": 8, "disagree": 1, "too_close_to_tell": 1}, "mean_difference": -116.0, "mean_absolute_difference_as_percent_of_the_mean_size": 65.6, "mean_absolute_difference_in_changes_between_members_as_percent_of_their_mean_size": 35.1}}}, {"quantity": "the 4H hexagonal phase's energy over the perovskite one's, in meV per formula unit", "methods_and_checks": ["DFT in VASP at 0 K, in small ordered cells, from structures that the learned potential PET-MAD proposed. Each functional has its own relaxations, but for HSE06, which is on the r²SCAN+rVV10 structures. For such cells it has no check against measurements."], "members": [{"member": "Ge", "r²SCAN+rVV10": 335.3, "PBEsol": 243.2, "LDA": 342.6, "HSE06": 211.4}, {"member": "Hf", "r²SCAN+rVV10": 635.7, "PBEsol": 528.0, "LDA": 605.1, "HSE06": 500.2}, {"member": "Sn", "r²SCAN+rVV10": 518.5, "PBEsol": 386.2, "LDA": 474.4, "HSE06": 383.0}, {"member": "Ti", "r²SCAN+rVV10": 497.8, "PBEsol": 413.4, "LDA": 505.4, "HSE06": 373.3}, {"member": "Zr", "r²SCAN+rVV10": 599.3, "PBEsol": 498.1, "LDA": 576.4, "HSE06": 472.9}], "agreement": {"margin": 1.5, "all methods": {"on_each_member's_sign": {"agree": 5, "disagree": 0}, "on_each_pair's_order": {"agree": 9, "disagree": 1}}, "PBEsol against r²SCAN+rVV10": {"on_each_member's_sign": {"agree": 5, "disagree": 0}, "on_each_pair's_order": {"agree": 9, "disagree": 1}, "mean_difference": -104.0, "mean_absolute_difference_as_percent_of_the_mean_size": 20.0, "mean_absolute_difference_in_changes_between_members_as_percent_of_their_mean_size": 15.9}, "LDA against r²SCAN+rVV10": {"on_each_member's_sign": {"agree": 5, "disagree": 0}, "on_each_pair's_order": {"agree": 9, "disagree": 1}, "mean_difference": -16.5, "mean_absolute_difference_as_percent_of_the_mean_size": 4.3, "mean_absolute_difference_in_changes_between_members_as_percent_of_their_mean_size": 20.1}, "HSE06 against r²SCAN+rVV10": {"on_each_member's_sign": {"agree": 5, "disagree": 0}, "on_each_pair's_order": {"agree": 10, "disagree": 0}, "mean_difference": -129.0, "mean_absolute_difference_as_percent_of_the_mean_size": 25.0, "mean_absolute_difference_in_changes_between_members_as_percent_of_their_mean_size": 4.9}}}, {"quantity": "the defect-pyrochlore phase's energy over the perovskite one's, in meV per formula unit", "methods_and_checks": ["DFT in VASP at 0 K, in small ordered cells, from structures that the learned potential PET-MAD proposed. Each functional has its own relaxations, but for HSE06, which is on the r²SCAN+rVV10 structures. For such cells it has no check against measurements."], "members": [{"member": "Ge", "r²SCAN+rVV10": 1399.6, "PBEsol": 1211.0, "LDA": 1299.4, "HSE06": 1252.0}, {"member": "Hf", "note": "From some starts the learned potential relaxed the defect-pyrochlore cell into another structure, which it put about 300 meV per formula unit lower, so that cell is probably only metastable. The defect-pyrochlore cell is partly rebuilt, since its framework has 2 bonds that the ideal phase lacks.", "r²SCAN+rVV10": 1177.6, "PBEsol": 1077.5, "LDA": 1092.4, "HSE06": 1170.9}, {"member": "Sn", "r²SCAN+rVV10": 1531.6, "PBEsol": 1341.6, "LDA": 1432.0, "HSE06": 1397.5}, {"member": "Ti", "r²SCAN+rVV10": 1991.7, "PBEsol": 1855.2, "LDA": 1947.1, "HSE06": 1838.2}, {"member": "Zr", "note": "From some starts the learned potential relaxed the defect-pyrochlore cell into another structure, which it put about 1381 meV per formula unit lower, so that cell is probably only metastable.", "r²SCAN+rVV10": 1850.1, "PBEsol": 1705.3, "LDA": 1778.3, "HSE06": 1717.0}], "agreement": {"margin": 1.5, "all methods": {"on_each_member's_sign": {"agree": 5, "disagree": 0}, "on_each_pair's_order": {"agree": 10, "disagree": 0}}, "PBEsol against r²SCAN+rVV10": {"on_each_member's_sign": {"agree": 5, "disagree": 0}, "on_each_pair's_order": {"agree": 10, "disagree": 0}, "mean_difference": -152.0, "mean_absolute_difference_as_percent_of_the_mean_size": 9.6, "mean_absolute_difference_in_changes_between_members_as_percent_of_their_mean_size": 11.2}, "LDA against r²SCAN+rVV10": {"on_each_member's_sign": {"agree": 5, "disagree": 0}, "on_each_pair's_order": {"agree": 10, "disagree": 0}, "mean_difference": -80.3, "mean_absolute_difference_as_percent_of_the_mean_size": 5.0, "mean_absolute_difference_in_changes_between_members_as_percent_of_their_mean_size": 6.7}, "HSE06 against r²SCAN+rVV10": {"on_each_member's_sign": {"agree": 5, "disagree": 0}, "on_each_pair's_order": {"agree": 10, "disagree": 0}, "mean_difference": -115.0, "mean_absolute_difference_as_percent_of_the_mean_size": 7.2, "mean_absolute_difference_in_changes_between_members_as_percent_of_their_mean_size": 14.8}}}]}